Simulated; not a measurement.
{"title": "Native point defects in LiAl", "crystal": {"formula": "LiAl", "structure": "B32", "space group": "Fd-3m (227)", "r²SCAN conventional cell's edges in Å, and its angles": [6.344, 6.344, 6.344, 90.0, 90.0, 90.0]}, "method": "Plane-wave PAW DFT in our DFT code, in a periodic cell of 108 sites, at the perfect crystal's lattice at 0 K, with no spin–orbit coupling or zero-point energy. The learned potential PET-MAD proposed the starting structures, and gives none of the values. Structures and vibrations are r²SCAN's, without spin, with 0.25 eV of Gaussian smearing and k-points about 0.23 Å⁻¹ apart. Energies are single points on an interpolated mesh that is three times as fine, extrapolated from 0.15 eV of smearing to none, each with a search for lower electronic and magnetic states at 0.33 Å⁻¹. PBEsol and RPBE take those structures, scaled to their own volumes of the crystal. The smooth cutoff's middle is 360 eV in r²SCAN and 360 eV in the others. Each energy is corrected to zero pressure, by r²SCAN's stress and bulk modulus. The vibrations of 3 higher forms were run separately, in 8 minutes on an H100, and aren't among its listed runs.", "lab_check": "This method missed its lab check. The main method differed from the measured values of 12 energies of vacancies' formation and migration by 12% on average; 5 elements' activation energies of self-diffusion by 3% on average; 5 elements' diffusion coefficients at high temperatures by a factor of 6.9 on average (all too low); 7 tracers' activation energies in compounds by 27% on average (5 too high); and 4 tracers' diffusion coefficients in compounds by a factor of 110 on average (all too low). Those are in Al, Co, Cu, Mo, MoSi2, Ni2Si, Ni3Al, NiAl, TiAl and W, and we found no firm value for Ru, Rh or Ir. Only the compounds' tracers were outside our limits. Compounds were taken as exactly stoichiometric, though a slight excess of one element can move their energies by more than these misses.", "our_tests": "In r²SCAN, in five or six crystals of high symmetry, cells of over twice the size moved 24 single defects' formation energies by 2% on average (0.13 eV at most), and 10 vacancies' barriers by 2% (0.08 eV). One of those cells' 9 searches for an interstitial missed its lowest form, by 0.2 eV. Denser k-points moved such energies by under 1% on average, and prefactors by up to threefold. A second search, on another potential, repeated 20 of 20 defects' barriers, and VASP's single points differed on 13 by under 1% on average (0.04 eV at most). A search can still miss a lower form or route. ", "about": "Defects are dilute and in equilibrium, which a real film may be far from at 400 °C or less. All methods take their entropies from r²SCAN's classical harmonic vibrations, with any under 1.0 THz raised to that, and with an even thermal expansion to first order. Electrons' and spins' entropies are left out. A compound's formation energies are effective ones: the slope of the Arrhenius plot of a defect's number at 300 °C, at a fixed composition, which is about zero for the defect that holds an excess. An excess of either element is held in solution, though a real crystal may shed it as another phase. Lengths are in Å, volumes in Å³, charges in e and moments in μB. Bader charges are rough, and are left out where the program found their basins unstable.", "search": "Each unlike site's vacancy or antisite was shaken, and an extra atom was tried in the holes and as dumbbells. DFT relaxed the lowest few of each. A compound's vacancy may fall lower by taking in an atom of the other element, which isn't sought here.", "supercell": [[0.0, 9.5155, 9.5155], [9.5155, 0.0, 9.5155], [9.5155, 9.5155, 0.0]], "perfect crystal, in r²SCAN": {"Li": {"mean Bader charge": 0.85, "mean Bader volume": 3.7}, "Al": {"mean Bader charge": -0.85, "mean Bader volume": 28.2}}, "sets of far-apart defects that keep the composition, eV": {"the vacancies of one formula unit": {"r²SCAN": 0.27, "PBEsol": 0.4, "RPBE": 0.28}, "one antisite of each kind": {"r²SCAN": 0.97, "PBEsol": 0.69, "RPBE": 0.74}, "Li's vacancy and interstitial": {"r²SCAN": 1.97, "PBEsol": 1.9, "RPBE": 1.83}, "Al's vacancy and interstitial": {"r²SCAN": 3.36, "PBEsol": 3.08, "RPBE": 2.98}}, "defects": [{"defect": "Al vacancy", "r²SCAN relaxation volume": -5.1, "in r²SCAN": {"parts": [{"part": "Al vacancy", "neighbours": {"Li": "4 at 2.04, 6 at 3.26", "Al": "4 at 2.80"}, "neighbours in the perfect cell": {"Li": "4 at 2.75, 6 at 3.17", "Al": "4 at 2.75"}, "neighbours' mean Bader charges": {"Li": 0.84, "Al": -1.21}}], "other atoms far off any site, with that distance": [["Li", 0.71], ["Li", 0.71], ["Li", 0.71], ["Li", 0.7]]}, "structure": {"elements, in order": "Li54Al53", "positions": [[4.6788, 4.6783, 4.6785], [2.7662, 2.7667, 2.7669], [8.0092, 8.0092, 4.6781], [6.3439, 6.3436, 3.1659], [11.1011, 11.101, 4.8454], [9.9235, 9.9228, 2.7641], [8.0092, 4.6783, 8.0095], [6.3441, 3.1658, 6.3438], [11.1052, 7.9318, 7.9316], [9.5216, 6.3438, 6.344], [14.2712, 11.098, 7.9315], [12.7112, 9.492, 6.3222], [11.101, 4.8452, 11.1011], [9.9242, 2.7629, 9.9236], [14.2711, 7.9315, 11.0981], [12.711, 6.3222, 9.4921], [17.3574, 11.1013, 11.1014], [15.8806, 9.4919, 9.4921], [4.6783, 8.0089, 8.0086], [3.1656, 6.3435, 6.3436], [7.9316, 11.1048, 7.9317], [6.3435, 9.5215, 6.3436], [11.0979, 14.2709, 7.9312], [9.4917, 12.7107, 6.3222], [7.9314, 7.9318, 11.105], [6.3435, 6.3438, 9.5215], [11.1015, 11.1014, 11.1015], [9.5155, 9.5152, 9.5153], [14.271, 14.2712, 11.105], [12.6875, 12.6875, 9.5153], [11.0978, 7.9311, 14.2709], [9.4915, 6.3222, 12.7107], [14.2711, 11.1051, 14.2712], [12.6875, 9.5154, 12.6877], [17.4246, 14.2935, 14.2936], [15.8806, 12.7111, 12.7109], [4.8457, 11.1016, 11.1018], [2.7634, 9.9243, 9.9246], [7.9318, 14.2715, 11.0977], [6.3222, 12.7107, 9.4917], [11.1019, 17.3569, 11.101], [9.492, 15.8806, 9.4917], [7.932, 11.0977, 14.2716], [6.3222, 9.4916, 12.711], [11.1047, 14.2711, 14.2713], [9.5154, 12.6873, 12.6872], [14.2938, 17.4247, 14.2941], [12.7109, 15.8807, 12.7113], [11.102, 11.1009, 17.357], [9.492, 9.4916, 15.8807], [14.2935, 14.2936, 17.4247], [12.7109, 12.7112, 15.8806], [17.425, 17.4246, 17.425], [15.8594, 15.8589, 15.8591], [-0.0287, -0.0292, -0.0288], [4.7231, 4.7226, 1.6127], [3.2009, 3.2008, -0.0288], [7.9645, 7.9646, 1.6127], [6.3437, 6.3437, 0.0253], [4.7233, 1.6126, 4.7229], [3.2011, -0.0289, 3.201], [7.9329, 4.7548, 4.7549], [6.3639, 3.1751, 3.1752], [11.0745, 7.9649, 4.7229], [9.5123, 6.3242, 3.1751], [7.9648, 1.6126, 7.965], [6.3441, 0.0252, 6.344], [11.0746, 4.7228, 7.9651], [9.5124, 3.1751, 6.3245], [14.278, 7.9247, 7.9248], [12.662, 6.3435, 6.3437], [1.6122, 4.7227, 4.7227], [-0.0292, 3.2007, 3.2007], [4.7548, 7.9322, 4.7547], [3.1751, 6.3627, 3.175], [7.9647, 11.0744, 4.7226], [6.324, 9.5121, 3.175], [4.7548, 4.7547, 7.9323], [3.1752, 3.1749, 6.3629], [7.9324, 7.9327, 7.9326], [6.3439, 6.3436, 6.3437], [11.1015, 11.1013, 7.9279], [9.5121, 9.5121, 6.3634], [7.9648, 4.7226, 11.0743], [6.324, 3.175, 9.5122], [11.1016, 7.928, 11.1016], [9.5122, 6.3637, 9.5123], [14.2747, 11.1015, 11.1015], [12.6852, 9.5177, 9.5177], [1.613, 7.9647, 7.9647], [0.0251, 6.3436, 6.3437], [4.7223, 11.0743, 7.9646], [3.1751, 9.5119, 6.3235], [7.9248, 14.2779, 7.9249], [6.3436, 12.662, 6.3439], [4.7222, 7.9647, 11.0745], [3.1751, 6.3237, 9.5119], [7.9281, 11.1012, 11.1013], [6.3631, 9.5123, 9.5123], [11.1015, 14.2749, 11.1014], [9.5177, 12.6851, 9.5177], [7.9248, 7.9247, 14.2781], [6.3435, 6.3438, 12.6622], [11.1014, 11.1015, 14.2748], [9.5177, 9.5177, 12.6852], [14.2781, 14.278, 14.2781], [12.685, 12.6852, 12.6852]]}}, {"defect": "Li vacancy", "r²SCAN relaxation volume": -5.4, "in r²SCAN": {"parts": [{"part": "Li vacancy", "neighbours": {"Li": "4 at 2.50", "Al": "4 at 2.69, 6 at 3.21"}, "neighbours in the perfect cell": {"Al": "4 at 2.75, 6 at 3.17", "Li": "4 at 2.75"}, "neighbours' mean Bader charges": {"Li": 0.85, "Al": -0.77}}]}, "structure": {"elements, in order": "Li53Al54", "positions": [[3.3142, 3.3146, 3.3139], [7.9047, 7.9043, 4.7481], [6.2015, 6.2014, 3.314], [11.1267, 11.1268, 4.748], [9.5157, 9.5156, 3.1699], [7.9045, 4.7483, 7.9041], [6.2019, 3.3136, 6.2011], [11.0961, 7.9351, 7.9352], [9.5197, 6.3514, 6.3514], [14.2827, 11.1266, 7.9042], [12.68, 9.5111, 6.3509], [11.1263, 4.7479, 11.1266], [9.5154, 3.1698, 9.5155], [14.283, 7.9046, 11.1267], [12.6801, 6.3507, 9.5115], [17.4461, 11.1004, 11.1001], [15.8612, 9.5156, 9.5153], [4.748, 7.9045, 7.9046], [3.3136, 6.2021, 6.2017], [7.9348, 11.0959, 7.935], [6.3509, 9.5196, 6.3513], [11.1265, 14.2825, 7.9044], [9.5114, 12.6798, 6.351], [7.9346, 7.9349, 11.0959], [6.351, 6.3513, 9.5196], [11.0961, 11.0962, 11.0959], [9.5152, 9.5155, 9.5154], [14.2732, 14.2732, 11.0954], [12.6804, 12.6799, 9.5193], [11.1265, 7.9047, 14.2826], [9.5112, 6.3511, 12.6796], [14.2733, 11.0954, 14.2733], [12.68, 9.5195, 12.6795], [17.4507, 14.2732, 14.2733], [15.8601, 12.6864, 12.6867], [4.7479, 11.1265, 11.1266], [3.1695, 9.5156, 9.5154], [7.9046, 14.2829, 11.1267], [6.3511, 12.6797, 9.5112], [11.1, 17.446, 11.1002], [9.5155, 15.8611, 9.5155], [7.9048, 11.1264, 14.2828], [6.3509, 9.5114, 12.6796], [11.0957, 14.2733, 14.2733], [9.5194, 12.6799, 12.6799], [14.273, 17.4508, 14.2734], [12.6862, 15.8599, 12.6865], [11.1002, 11.1004, 17.4458], [9.5156, 9.5154, 15.8611], [14.2732, 14.2732, 17.4511], [12.6862, 12.6863, 15.86], [17.4461, 17.4464, 17.4463], [15.8601, 15.86, 15.8601], [1.6073, 1.6075, 1.6076], [0.0001, 0.0002, -0.0001], [4.758, 4.7577, 1.5446], [3.1714, 3.1715, -0.0095], [7.9082, 7.9081, 1.6074], [6.3439, 6.3439, -0.0094], [4.7575, 1.5446, 4.7577], [3.1715, -0.0096, 3.1716], [7.9711, 4.7581, 4.7579], [6.3083, 3.207, 3.2072], [11.1023, 7.9284, 4.7563], [9.5252, 6.3437, 3.1715], [7.9082, 1.6074, 7.9079], [6.3438, -0.0094, 6.3438], [11.1023, 4.7563, 7.9286], [9.5251, 3.1717, 6.3437], [14.2748, 7.9287, 7.9287], [12.6869, 6.3441, 6.3442], [1.5444, 4.7579, 4.7576], [-0.0098, 3.1717, 3.1718], [4.7576, 7.9708, 4.7576], [3.2068, 6.3084, 3.2068], [7.9285, 11.1023, 4.7564], [6.344, 9.5249, 3.1716], [4.7578, 4.7578, 7.9702], [3.207, 3.2072, 6.3081], [7.9171, 7.9173, 7.9173], [6.3082, 6.3086, 6.3083], [11.1139, 11.1138, 7.9171], [9.5155, 9.5155, 6.3389], [7.9283, 4.7563, 11.1023], [6.3438, 3.1717, 9.5246], [11.1137, 7.9173, 11.1135], [9.5153, 6.3388, 9.5155], [14.2749, 11.1024, 11.1023], [12.6922, 9.5156, 9.5155], [1.6073, 7.9082, 7.9081], [-0.0095, 6.344, 6.3438], [4.7562, 11.1024, 7.9286], [3.1716, 9.5249, 6.3439], [7.9286, 14.2747, 7.9286], [6.3441, 12.6869, 6.3443], [4.7561, 7.9284, 11.1023], [3.1716, 6.3438, 9.5247], [7.9171, 11.1138, 11.1136], [6.3387, 9.5155, 9.5156], [11.1025, 14.2745, 11.1022], [9.5154, 12.692, 9.5154], [7.9285, 7.9287, 14.2746], [6.344, 6.3441, 12.6869], [11.1024, 11.1022, 14.2745], [9.5153, 9.5154, 12.6919], [14.2732, 14.2732, 14.2733], [12.687, 12.6868, 12.6869]]}}, {"defect": "Al on Li's site", "r²SCAN relaxation volume": 4.2, "in r²SCAN": {"parts": [{"part": "Al on Li's site", "neighbours": {"Al": "4 at 2.73, 6 at 3.16", "Li": "4 at 2.77"}, "Bader charge": -0.29, "Bader volume": 20.6}]}, "structure": {"elements, in order": "Li53Al55", "positions": [[3.1538, 3.1532, 3.1521], [7.9246, 7.9244, 4.7666], [6.3534, 6.3539, 3.1633], [11.104, 11.104, 4.7666], [9.5144, 9.5143, 3.1751], [7.9248, 4.7683, 7.9246], [6.3583, 3.1594, 6.3572], [11.0994, 7.933, 7.9328], [9.5147, 6.3404, 6.3396], [14.266, 11.105, 7.927], [12.6923, 9.5185, 6.3396], [11.1046, 4.7678, 11.1043], [9.5147, 3.1759, 9.5145], [14.2662, 7.9259, 11.1056], [12.6926, 6.34, 9.5179], [17.4466, 11.1012, 11.1007], [15.8571, 9.5151, 9.5159], [4.7687, 7.9256, 7.9247], [3.1594, 6.3579, 6.3582], [7.9333, 11.0992, 7.9325], [6.3403, 9.515, 6.3393], [11.1045, 14.2659, 7.928], [9.5188, 12.6926, 6.3393], [7.9328, 7.9323, 11.0998], [6.3397, 6.3399, 9.5145], [11.098, 11.0983, 11.0976], [9.514, 9.5141, 9.5153], [14.2732, 14.2732, 11.1128], [12.6915, 12.6911, 9.5138], [11.1068, 7.9266, 14.2653], [9.5189, 6.3397, 12.6929], [14.2729, 11.1124, 14.2731], [12.6911, 9.5143, 12.6902], [17.4337, 14.2731, 14.2729], [15.8628, 12.6837, 12.6838], [4.7683, 11.1044, 11.1035], [3.1754, 9.5148, 9.5144], [7.9255, 14.2667, 11.1067], [6.3408, 12.6927, 9.5177], [11.101, 17.4463, 11.1008], [9.5146, 15.8572, 9.5164], [7.9271, 11.1057, 14.2651], [6.3398, 9.5184, 12.6925], [11.112, 14.2731, 14.2734], [9.5146, 12.6913, 12.6904], [14.2729, 17.4337, 14.2729], [12.6835, 15.8625, 12.6839], [11.1002, 11.1006, 17.4465], [9.5159, 9.5152, 15.8564], [14.2729, 14.2728, 17.4337], [12.6835, 12.6835, 15.8626], [17.4452, 17.4453, 17.4447], [15.8623, 15.8624, 15.8622], [1.582, 1.5821, 1.5821], [-0.0013, -0.0013, -0.0004], [4.7574, 4.7574, 1.5991], [3.1766, 3.1766, 0.0013], [7.9302, 7.9302, 1.5851], [6.3385, 6.3385, 0.0], [4.7571, 1.6014, 4.7578], [3.1771, 0.002, 3.1765], [7.9195, 4.7574, 4.7575], [6.3369, 3.1801, 3.1794], [11.1017, 7.9311, 4.7588], [9.5162, 6.3392, 3.1769], [7.9314, 1.5837, 7.9314], [6.3385, 0.0013, 6.3381], [11.1014, 4.7592, 7.9306], [9.5155, 3.1769, 6.3394], [14.2725, 7.9308, 7.9299], [12.685, 6.3464, 6.3461], [1.6017, 4.7574, 4.7573], [0.0018, 3.1771, 3.1767], [4.7569, 7.9193, 4.7578], [3.1801, 6.3375, 3.1789], [7.9312, 11.1017, 4.7589], [6.3392, 9.5159, 3.177], [4.7577, 4.7573, 7.9173], [3.1773, 3.1776, 6.3392], [7.93, 7.9302, 7.93], [6.3333, 6.3332, 6.3323], [11.0985, 11.0989, 7.9324], [9.5148, 9.5147, 6.3469], [7.9309, 4.7594, 11.1014], [6.3394, 3.1772, 9.5151], [11.0994, 7.9315, 11.0994], [9.5149, 6.3475, 9.5149], [14.2726, 11.1012, 11.1005], [12.6848, 9.5155, 9.5158], [1.5838, 7.9314, 7.9315], [0.0014, 6.3386, 6.3379], [4.7594, 11.1013, 7.9308], [3.1769, 9.5157, 6.3396], [7.9308, 14.2726, 7.9296], [6.3464, 12.6848, 6.3462], [4.7594, 7.9309, 11.1012], [3.1775, 6.3395, 9.5148], [7.9314, 11.0995, 11.0997], [6.3478, 9.515, 9.515], [11.1013, 14.2727, 11.1003], [9.5149, 12.685, 9.5161], [7.9303, 7.9303, 14.272], [6.3462, 6.3462, 12.6849], [11.1008, 11.1009, 14.2724], [9.5158, 9.5156, 12.6845], [14.2733, 14.2731, 14.2731], [12.6847, 12.6848, 12.6845], [4.7507, 4.7513, 4.7568]]}}, {"defect": "Li on Al's site", "r²SCAN relaxation volume": -2.0, "in r²SCAN": {"parts": [{"part": "Li on Al's site", "neighbours": {"Li": "4 at 2.64, 6 at 3.17", "Al": "4 at 2.75"}, "Bader charge": 0.81, "Bader volume": 3.7}]}, "structure": {"elements, in order": "Li55Al53", "positions": [[4.7412, 4.7405, 4.7408], [3.1076, 3.1075, 3.1078], [7.9463, 7.9465, 4.7408], [6.3437, 6.3434, 3.1593], [11.101, 11.1017, 4.7601], [9.5797, 9.58, 3.1075], [7.946, 4.7408, 7.947], [6.3439, 3.159, 6.3435], [11.102, 7.9298, 7.9296], [9.5277, 6.3435, 6.3441], [14.273, 11.1006, 7.9295], [12.6953, 9.5075, 6.3325], [11.1014, 4.7599, 11.101], [9.58, 3.1074, 9.5798], [14.273, 7.9296, 11.101], [12.6954, 6.333, 9.5074], [17.4429, 11.1012, 11.1007], [15.8695, 9.5074, 9.5075], [4.7413, 7.9461, 7.9454], [3.1593, 6.3433, 6.3433], [7.9296, 11.1022, 7.9297], [6.3436, 9.5282, 6.3433], [11.1007, 14.2731, 7.9295], [9.5072, 12.6955, 6.3332], [7.9295, 7.9298, 11.1022], [6.3432, 6.344, 9.528], [11.1013, 11.1014, 11.1014], [9.5169, 9.5168, 9.5168], [14.2731, 14.2731, 11.1023], [12.6858, 12.686, 9.5168], [11.1004, 7.9294, 14.2729], [9.5072, 6.3327, 12.6952], [14.273, 11.1025, 14.273], [12.6858, 9.517, 12.6861], [17.4482, 14.2699, 14.2703], [15.8703, 12.6951, 12.6951], [4.7598, 11.1012, 11.1016], [3.1078, 9.5793, 9.5796], [7.9299, 14.2735, 11.1003], [6.3326, 12.6953, 9.5075], [11.1018, 17.4425, 11.101], [9.5074, 15.8702, 9.5071], [7.9299, 11.1005, 14.2734], [6.3329, 9.5074, 12.6956], [11.1021, 14.2733, 14.2733], [9.5167, 12.6859, 12.6856], [14.2706, 17.4481, 14.2702], [12.6956, 15.8701, 12.6959], [11.1017, 11.1009, 17.4429], [9.5075, 9.5071, 15.8702], [14.2703, 14.2706, 17.448], [12.6954, 12.6954, 15.8702], [17.4477, 17.448, 17.4479], [15.8593, 15.859, 15.8587], [1.5861, 1.5857, 1.5856], [-0.0014, -0.0018, -0.0018], [4.7478, 4.7479, 1.5803], [3.1735, 3.1734, -0.0018], [7.9393, 7.9396, 1.5802], [6.3437, 6.3438, 0.0105], [4.7481, 1.5802, 4.7479], [3.1734, -0.0016, 3.1736], [7.9292, 4.7581, 4.7581], [6.3442, 3.1716, 3.1715], [11.1068, 7.9394, 4.7481], [9.5156, 6.3435, 3.1717], [7.9395, 1.58, 7.9397], [6.3439, 0.0105, 6.3436], [11.1072, 4.7482, 7.9395], [9.5156, 3.1717, 6.3438], [14.2742, 7.9286, 7.9284], [12.6769, 6.3438, 6.3435], [1.5799, 4.7475, 4.7476], [-0.0016, 3.1731, 3.1728], [4.7582, 7.9291, 4.7581], [3.1717, 6.3437, 3.1718], [7.9395, 11.1073, 4.7479], [6.3434, 9.5158, 3.1717], [4.7583, 4.7581, 7.9289], [3.1717, 3.1717, 6.3438], [7.9289, 7.9293, 7.9291], [6.3439, 6.3435, 6.3433], [11.1014, 11.1013, 7.9276], [9.5154, 9.5156, 6.3439], [7.9392, 4.7481, 11.1068], [6.3432, 3.1716, 9.5156], [11.1014, 7.9277, 11.1015], [9.5155, 6.3441, 9.5155], [14.2749, 11.1014, 11.1014], [12.6847, 9.518, 9.5181], [1.5804, 7.9391, 7.939], [0.0102, 6.3434, 6.3436], [4.7478, 11.1069, 7.9392], [3.1717, 9.5155, 6.3432], [7.9284, 14.2743, 7.9287], [6.3436, 12.677, 6.3437], [4.7478, 7.9394, 11.1074], [3.1721, 6.3435, 9.5154], [7.9278, 11.1013, 11.1012], [6.3436, 9.5155, 9.5156], [11.1015, 14.2754, 11.1012], [9.5181, 12.6848, 9.518], [7.9287, 7.9286, 14.2742], [6.3437, 6.3436, 12.6771], [11.1013, 11.1014, 14.2752], [9.518, 9.5181, 12.6847], [14.2742, 14.274, 14.2742], [12.6845, 12.6848, 12.6847]]}}, {"defect": "Al on Li's site and Li interstitial, which the Al interstitial can turn into", "r²SCAN relaxation volume": 21.3, "in r²SCAN": {"parts": [{"part": "Al on Li's site", "neighbours": {"Li": "1 at 2.64, 2 at 2.77, 1 at 2.85, 1 at 3.17", "Al": "1 at 2.69, 1 at 2.78, 2 at 2.80, 2 at 2.90, 1 at 3.04, 2 at 3.37"}, "Bader charge": -0.35, "Bader volume": 20.9}, {"part": "Li interstitial", "neighbours": {"Li": "2 at 2.12", "Al": "2 at 2.58, 1 at 2.60, 2 at 2.63, 1 at 2.66"}, "Bader charge": 0.79, "Bader volume": 3.3}], "the parts' distances from each other, from an antisite's lattice site": [3.38], "other atoms far off any site, with that distance": [["Li", 0.77], ["Li", 0.72]]}}, {"defect": "Al on Li's site and Li interstitial, which the Al interstitial can turn into", "r²SCAN relaxation volume": 24.8, "in r²SCAN": {"parts": [{"part": "Al on Li's site", "neighbours": {"Li": "1 at 2.27, 3 at 2.67", "Al": "1 at 2.46, 3 at 2.79, 3 at 2.93"}}, {"part": "Li interstitial", "neighbours": {"Li": "1 at 2.03", "Al": "1 at 2.27, 6 at 2.60"}}], "dumbbell": "Li and Li share Li's site, 2.03 Å apart along about ⟨11-1⟩.", "the parts' distances from each other, from an antisite's lattice site": [1.52], "other atoms far off any site, with that distance": [["Li", 0.8], ["Al", 0.75]]}}, {"defect": "Al interstitial", "r²SCAN relaxation volume": 31.6, "in r²SCAN": {"parts": [{"part": "Al interstitial", "neighbours": {"Li": "2 at 2.35, 2 at 2.87", "Al": "2 at 2.57, 2 at 2.68, 2 at 2.82"}}], "dumbbell": "Al and Li share Li's site, 2.35 Å apart along about ⟨1-10⟩.", "other atoms far off any site, with that distance": [["Li", 1.14], ["Li", 1.14]]}, "structure": {"elements, in order": "Li54Al55", "positions": [[5.1276, 5.0457, 5.0115], [3.5893, 3.922, 3.9215], [7.9672, 7.9586, 4.7461], [6.3564, 6.3687, 3.115], [11.3433, 11.3565, 4.4507], [9.5161, 9.5194, 3.2243], [7.9546, 4.7484, 7.9267], [6.3111, 3.1069, 6.3338], [11.0875, 7.9465, 7.9097], [9.526, 6.3614, 6.3125], [14.2707, 11.0682, 7.9536], [12.6529, 9.5648, 6.2992], [11.3371, 4.4894, 11.3201], [9.5027, 3.2408, 9.492], [14.2378, 7.9449, 11.0973], [12.6242, 6.3413, 9.4928], [17.4258, 11.0983, 11.09], [15.8603, 9.5024, 9.5144], [4.6593, 7.9561, 7.9329], [3.125, 6.3018, 6.3252], [7.9361, 11.1476, 7.9325], [6.3903, 9.5031, 6.3672], [11.1139, 14.2273, 7.995], [9.5154, 12.6413, 6.3519], [7.9111, 7.9715, 11.053], [6.3941, 6.3753, 9.4492], [11.1205, 11.085, 11.1531], [9.5814, 9.5611, 9.5279], [14.3334, 14.3047, 11.1117], [12.7388, 12.7033, 9.5346], [11.0345, 7.8965, 14.324], [9.519, 6.3168, 12.5889], [14.2913, 11.0881, 14.2836], [12.6976, 9.4837, 12.7482], [17.4685, 14.2863, 14.3195], [15.8696, 12.7006, 12.7052], [5.5066, 10.3481, 11.5222], [3.3906, 9.7832, 9.75], [7.8838, 14.2232, 11.0663], [6.0326, 12.4283, 9.7593], [11.0791, 17.4465, 11.0376], [9.4956, 15.8415, 9.5015], [7.9204, 11.1668, 14.2418], [6.6035, 9.2292, 13.0556], [11.1, 14.2869, 14.2739], [9.5396, 12.7203, 12.684], [14.2185, 17.4222, 14.2835], [12.6828, 15.8438, 12.652], [11.0792, 11.0325, 17.4307], [9.5126, 9.5241, 15.884], [14.3266, 14.269, 17.446], [12.676, 12.6908, 15.8382], [17.4143, 17.4284, 17.4571], [15.8477, 15.8299, 15.8976], [1.3735, 1.5855, 1.5662], [-0.0447, -0.0155, -0.0273], [4.6622, 4.8385, 1.6005], [3.1513, 3.1739, -0.2145], [7.9341, 7.9351, 1.58], [6.3077, 6.3558, 0.0297], [4.725, 1.5542, 4.6688], [3.1856, -0.0797, 3.0748], [7.9272, 4.761, 4.7566], [6.2564, 3.2018, 3.139], [11.131, 7.9187, 4.7214], [9.5094, 6.333, 3.1531], [7.9196, 1.5894, 7.9225], [6.343, -0.0034, 6.3412], [11.0739, 4.7745, 7.883], [9.5086, 3.1685, 6.3333], [14.255, 7.9405, 7.9236], [12.6827, 6.3393, 6.347], [1.446, 4.7778, 4.7963], [-0.1223, 3.1874, 3.167], [4.8021, 7.9324, 4.8003], [3.1722, 6.4175, 3.2507], [7.9075, 11.1074, 4.7506], [6.3459, 9.5051, 3.1765], [4.8027, 4.7854, 7.9256], [3.2165, 3.2078, 6.3833], [8.0708, 7.9816, 7.9474], [6.4792, 6.4717, 6.4594], [11.1435, 11.1361, 7.9423], [9.6031, 9.5939, 6.2811], [7.8903, 4.7638, 11.0924], [6.3385, 3.1744, 9.5056], [11.118, 7.9495, 11.1368], [9.5759, 6.3129, 9.5734], [14.2782, 11.0919, 11.1149], [12.6767, 9.5217, 9.5255], [1.6436, 7.9598, 7.9895], [0.0165, 6.2916, 6.4862], [4.7518, 11.0855, 7.8059], [3.1626, 9.5087, 6.3032], [7.8659, 14.1946, 8.0187], [6.3366, 12.6812, 6.3215], [4.8362, 7.8549, 11.1017], [3.2071, 6.3232, 9.5317], [7.9683, 11.0645, 11.1453], [6.3795, 9.4956, 9.3765], [11.1116, 14.267, 11.0907], [9.5282, 12.6527, 9.5583], [8.0449, 7.8005, 14.4093], [6.3866, 6.3405, 12.7306], [11.0912, 11.0985, 14.2676], [9.5114, 9.4872, 12.7322], [14.2784, 14.284, 14.2748], [12.7007, 12.6967, 12.6923], [3.7418, 2.3788, 2.1518]]}}, {"defect": "Al interstitial", "r²SCAN relaxation volume": 29.7, "in r²SCAN": {"parts": [{"part": "Al interstitial", "neighbours": {"Li": "1 at 2.29, 1 at 2.38, 2 at 2.78", "Al": "1 at 2.54, 2 at 2.62, 2 at 2.71, 1 at 2.88"}}], "dumbbell": "Al and Li share Li's site, 2.29 Å apart along about ⟨10-1⟩.", "other atoms far off any site, with that distance": [["Li", 1.33], ["Li", 0.69], ["Li", 0.63]]}}, {"defect": "Li interstitial", "r²SCAN relaxation volume": 17.2, "in r²SCAN": {"parts": [{"part": "Li interstitial", "neighbours": {"Li": "2 at 2.11", "Al": "6 at 2.61"}, "Bader charge": 0.79, "Bader volume": 3.4}], "other atoms far off any site, with that distance": [["Li", 0.74], ["Li", 0.74]]}, "structure": {"elements, in order": "Li55Al54", "positions": [[4.712, 4.7624, 4.7624], [3.1001, 3.1156, 3.1155], [7.9511, 7.9235, 4.779], [6.3945, 6.3568, 3.2224], [11.0875, 11.0968, 4.7794], [9.4938, 9.5195, 3.1851], [7.9511, 4.779, 7.9234], [6.3944, 3.2225, 6.3567], [11.1398, 7.9677, 7.9677], [9.5968, 6.425, 6.425], [14.2938, 11.1219, 7.9258], [12.7262, 9.5543, 6.3372], [11.0874, 4.7795, 11.0968], [9.4938, 3.1852, 9.5195], [14.2938, 7.9258, 11.1218], [12.7263, 6.3371, 9.5543], [17.4513, 11.0622, 11.0621], [15.8626, 9.4946, 9.4945], [4.8294, 7.9854, 7.9854], [3.2172, 6.3389, 6.3388], [7.9514, 11.0968, 7.9154], [6.3572, 9.5195, 6.3216], [11.0503, 14.2595, 7.8785], [9.4938, 12.6931, 6.3219], [7.9514, 7.9155, 11.0965], [6.3571, 6.3216, 9.5195], [11.0978, 11.1219, 11.1219], [9.5091, 9.5544, 9.5543], [14.2342, 14.279, 11.0622], [12.6665, 12.6907, 9.4944], [11.0503, 7.8786, 14.2595], [9.4937, 6.322, 12.6929], [14.2343, 11.0622, 14.279], [12.6666, 9.4945, 12.6906], [17.3634, 14.1916, 14.1915], [15.8209, 12.6488, 12.6487], [5.1824, 11.526, 11.5262], [2.7476, 9.0903, 9.0904], [7.9343, 14.2778, 11.0557], [6.2873, 12.6309, 9.4439], [11.1575, 17.5008, 11.1722], [9.5107, 15.854, 9.5606], [7.9341, 11.0557, 14.2777], [6.2873, 9.4438, 12.6309], [11.0954, 14.2946, 14.2946], [9.5289, 12.7379, 12.738], [14.2687, 17.431, 14.2947], [12.6916, 15.8372, 12.7006], [11.1574, 11.1721, 17.5008], [9.5106, 9.5607, 15.854], [14.2686, 14.2947, 17.4308], [12.6914, 12.7005, 15.8371], [17.4312, 17.394, 17.3941], [15.8648, 15.8374, 15.8375], [3.9647, 0.7929, 0.7926], [-0.0253, -0.063, -0.063], [4.8205, 4.7827, 1.6487], [3.2491, 3.1977, 0.0772], [7.9267, 7.9312, 1.5811], [6.3415, 6.3462, 0.0043], [4.8205, 1.6487, 4.7827], [3.2491, 0.0773, 3.1976], [8.0466, 4.8745, 4.8745], [6.5445, 3.3726, 3.3725], [11.1405, 7.9685, 4.7457], [9.5483, 6.3762, 3.1624], [7.9266, 1.5812, 7.9311], [6.3415, 0.0043, 6.3462], [11.1405, 4.7458, 7.9684], [9.5483, 3.1624, 6.3762], [14.2731, 7.9251, 7.9251], [12.6846, 6.3489, 6.3488], [1.5948, 4.725, 4.7249], [0.0116, 3.1326, 3.1326], [4.7533, 7.9312, 4.7545], [3.1761, 6.3464, 3.1697], [7.9242, 11.1037, 4.7521], [6.3479, 9.5152, 3.1757], [4.7533, 4.7546, 7.9311], [3.1761, 3.1697, 6.3463], [7.9178, 7.9685, 7.9684], [6.3346, 6.3762, 6.3762], [11.097, 11.1012, 7.9251], [9.5208, 9.5125, 6.3488], [7.9242, 4.7522, 11.1036], [6.3478, 3.1758, 9.5152], [11.097, 7.9251, 11.1011], [9.5208, 6.3488, 9.5125], [14.265, 11.0931, 11.093], [12.6954, 9.5234, 9.5234], [1.385, 7.7287, 7.7287], [-0.1172, 6.2267, 6.2266], [4.6804, 11.024, 7.9029], [3.1091, 9.4524, 6.318], [7.8967, 14.2402, 7.9385], [6.3045, 12.648, 6.355], [4.6804, 7.9031, 11.0238], [3.1091, 6.318, 9.4524], [7.9546, 11.1642, 11.1641], [6.3697, 9.5928, 9.5926], [11.1032, 14.2701, 11.0966], [9.5182, 12.6851, 9.5197], [7.8967, 7.9385, 14.2402], [6.3045, 6.3551, 12.6478], [11.1032, 11.0966, 14.2701], [9.5182, 9.5197, 12.6851], [14.2757, 14.2676, 14.2676], [12.6871, 12.6913, 12.6913], [1.5595, 1.5085, 1.5084]]}}], "doubts": ["Some of these results are doubtful; see the notes after them."], "notes_on_the_results": {"doubts": ["In r²SCAN, PBEsol and RPBE one defect would take over 5% of the sites (stoichiometric) at some temperature up to 400 °C, so the dilute model gives no values there.", "In r²SCAN, PBEsol and RPBE one defect would take over 5% of the sites (0.2 at.% more Al) at some temperature up to 400 °C, so the dilute model gives no values there.", "In r²SCAN, PBEsol and RPBE one defect would take over 5% of the sites (0.2 at.% more Li) at some temperature up to 400 °C, so the dilute model gives no values there."]}, "run_times": ["r²SCAN relaxation of the crystal, and its stresses in each functional, in our DFT code (4 atoms): 29 s on 16 vCPUs (AMD EPYC).", "r²SCAN relaxation in our DFT code (108 atoms): 8 s on 16 vCPUs (AMD EPYC).", "r²SCAN single point, with a search for lower electronic states, in our DFT code, 10 runs (107 to 109 atoms): 10 to 21 s each on one H200.", "PBEsol single point, with a search for lower electronic states, in our DFT code, 10 runs (107 to 109 atoms): 9 to 20 s each on one H200.", "RPBE single point, with a search for lower electronic states, in our DFT code, 10 runs (107 to 109 atoms): 9 to 17 s each on one H200.", "r²SCAN vibrations in our DFT code, 8 runs (107 to 109 atoms): 8 to 104 s each on one H200.", "search for forms on a learned potential, 6 runs (107 to 109 atoms): 24 to 101 s each on 16 vCPUs (AMD EPYC, Intel Xeon).", "r²SCAN single points on proposed structures in our DFT code, 6 runs (107 to 109 atoms): 6 to 15 s each on one H200.", "r²SCAN relaxation in our DFT code, 11 runs (107 to 109 atoms): 6 to 9 s each on one H200."]}